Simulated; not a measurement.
{"material": "R-3m RbSmS₂(10-14) on P3₁21 Te(10-10)", "family": "junctions of semiconductors and insulators", "design": {"substrate": "Te", "film": "RbSmS2", "fit": 1}, "method": "One abrupt interface between two stoichiometric slabs in vacuum, at 0 K, with the film strained to the substrate. Each crystal was relaxed beforehand in r²SCAN+rVV10 in VASP. The learned potential PET-MAD ranked its faces and endings, and with D3 chose the arrangement, and but for a ferromagnet set the film's thinning and inner displacements and each slab's far face, which DFT holds as they are. r²SCAN+rVV10 in our DFT code (PAW, 480 eV, dipole correction) relaxed up to 6 Å on each side of the interface, and the same atoms of each slab alone, for up to three pairs of endings. The values are those of the pair with the highest work of separation less what its two cuts cost in the potential. Band edges are those of the unstrained bulk crystals in HSE06, plus any spin–orbit shift from r²SCAN in VASP, lined up by the atoms' potentials in each slab's middle, and followed to the interface along any field there.", "check_against_measurements": {"summary": "The valence offsets were compared with published measurements on 103 pairs, whatever face was measured, and the conduction offsets on 40, many of them derived from measured gaps. They were 0.91 and 0.93 eV off (root mean square). Half of the valence offsets were within 0.38 eV, but 19 missed by over 1 eV, and the worst by 3.9 eV. Sorted afterwards, those with a face that is said to be made neutral by a partly filled plane, or with a warning of a field, did no better than predicting no change, and those with a gap of over 6 eV were about 1.2 eV off. The work and the dipole are unchecked. About a fifth of the library was added after this comparison: most of its magnets, ordered alloys and semimetals, every crystal of over 24 atoms, and those with Pr, Nd or a noble gas.", "properties": {"valence offset": {"bar": "missed, with a mean error in a change of 0.92 eV, against a bar of 0.35 and 1.76 for predicting no change", "least_change_taken_as_resolved": "0.95 eV"}, "conduction offset": {"bar": "missed, with a mean error in a change of 0.70 eV, against a bar of 0.35 and 1.42 for predicting no change", "least_change_taken_as_resolved": "0.95 eV"}}}, "known_limit": "Where our DFT code holds a lanthanide's 4f shell in the core, it uses pslibrary's PAW files with an added f projector. That projector was set by agreement with VASP, so a repeat in VASP isn't wholly independent.", "warnings": ["The 4f electrons of Sm are held in the core, as for a trivalent atom.", "Nothing tests whether the two crystals would react, or whether this interface could be grown. Other faces, endings or oxygen contents can give very different values."], "substrate": {"formula": "Te", "space_group": "P3_121", "lattice_lengths_A": [4.467, 4.467, 5.95], "face": "(10-10)", "cells_in_the_ending": 1, "outer_planes_before_relaxing": "Te, Te at 1.0 Å, Te at 2.1 Å", "hse06_gap_eV": 0.41, "spin_orbit_coupling_included": true, "bare_ionisation_energy_eV": 4.7, "bare_electron_affinity_eV": 4.29}, "film": {"formula": "RbSmS2", "space_group": "R-3m", "lattice_lengths_A": [4.138, 4.138, 22.897], "face": "(10-14)", "cells_in_the_ending": 1, "outer_planes_before_relaxing": "RbSmS, S at 0.4 Å", "hse06_gap_eV": 3.09, "spin_orbit_coupling_included": true, "bare_ionisation_energy_eV": 5.04, "bare_electron_affinity_eV": 1.95}, "fit": "3 cells of RbSmS₂(10-14) on 4 of Te(10-10), with [20-2-1] along [1-210], in 106.3 Å² and 144 atoms; the film is strained by −0.8% and −4.1% in the plane and +1.0% along its normal", "values": {"valence_offset_eV": -0.99, "conduction_offset_eV": 1.69, "work_of_separation_J_per_m2": 0.36, "shortest_distance_across_A": 3.09, "interface_dipole_eV": -0.65, "alignment": "straddling (type I), with the lower conduction edge in Te and the higher valence edge in Te"}, "standard_errors": {}, "definitions": {"valence_offset_eV": "The film's valence edge less the substrate's.", "conduction_offset_eV": "The film's conduction edge less the substrate's.", "work_of_separation_J_per_m2": "The energy to part the interface into two relaxed slabs, with the film still strained.", "shortest_distance_across_A": "The shortest distance between an atom of the substrate and one of the film.", "interface_dipole_eV": "How far joining raises the film's levels against the substrate's, from where a common vacuum level puts them."}, "search": ["the learned potential PET-MAD, with D3's dispersion, relaxed 32 placings, and has a work of separation of 0.40 J/m² for this one", "Te ends, before relaxing and in one cell of its face, in Te, Te at 1.0 Å, Te at 2.1 Å", "RbSmS₂ ends, before relaxing and in one cell of its face, in RbSmS, S at 0.4 Å", "the potential has no spin, and was given Y in place of Sm"], "other_endings": [], "bonding": "shortest distance across 3.09 Å (S–Te, the film's atom first); contacts within 1.17 times their covalent radii and 0.7 Å of both atoms' shortest: Sm–Te 2.8 per nm² at 3.43–3.79 Å, Rb–Te 3.8 per nm² at 3.52–3.99 Å", "structure": {"cell_A": [[8.933, 0.0, 0.0], [0.0, 11.901, 0.0], [0.0, 0.0, 53.76]], "symbols": "Te Te Te Te Te Te Te Te Te Te Te Te Te Te Te Te Te Te Te Te Te Te Te Te Te Te Te Te Te Te Te Te Te Te Te Te Te Te Te Te Te Te Te Te Te Te Te Te Te Te Te Te Te Te Te Te Te Te Te Te Te Te Te Te Te Te Te Te Te Te Te Te S Rb Sm S S Rb Sm S S Rb Sm S S Rb Sm S S Rb Sm S S Rb Sm S S Rb Sm S S Rb Sm S S Rb Sm S S Rb Sm S S Rb Sm S S Rb Sm S S Rb Sm S S Rb Sm S S Rb Sm S S Rb Sm S S Rb Sm S S Rb Sm S", "substrate_atoms": 72, "positions_from_the_learned_potential_A": [[2.75, 11.79, 6.96], [1.07, 1.9, 7.87], [2.82, 3.88, 8.98], [0.57, 11.89, 10.88], [3.28, 1.98, 11.89], [0.59, 3.97, 12.92], [2.83, 0.0, 14.74], [1.05, 1.98, 15.76], [2.83, 3.97, 16.79], [0.59, 0.0, 18.6], [3.28, 1.98, 19.63], [0.59, 3.97, 20.66], [2.83, 0.0, 22.47], [1.05, 1.98, 23.5], [2.81, 3.99, 24.53], [0.58, 0.06, 26.23], [3.17, 1.9, 27.41], [0.61, 4.01, 28.36], [2.75, 5.84, 6.96], [1.07, 7.85, 7.87], [2.82, 9.83, 8.98], [0.57, 5.94, 10.88], [3.28, 7.93, 11.89], [0.59, 9.92, 12.92], [2.83, 5.95, 14.74], [1.05, 7.93, 15.76], [2.83, 9.92, 16.79], [0.59, 5.95, 18.6], [3.28, 7.93, 19.63], [0.59, 9.92, 20.66], [2.83, 5.95, 22.47], [1.05, 7.93, 23.5], [2.8, 9.9, 24.52], [0.66, 6.07, 26.42], [3.41, 8.01, 27.98], [0.67, 10.12, 28.36], [7.22, 11.79, 6.96], [5.54, 1.9, 7.87], [7.28, 3.88, 8.98], [5.04, 11.89, 10.88], [7.75, 1.98, 11.89], [5.06, 3.97, 12.92], [7.29, 0.0, 14.74], [5.52, 1.98, 15.76], [7.29, 3.97, 16.79], [5.06, 0.0, 18.6], [7.75, 1.98, 19.63], [5.06, 3.97, 20.66], [7.29, 0.0, 22.47], [5.52, 1.98, 23.5], [7.25, 3.99, 24.53], [5.0, 0.01, 26.42], [7.82, 1.99, 27.44], [4.89, 3.76, 28.66], [7.22, 5.84, 6.96], [5.54, 7.85, 7.87], [7.28, 9.83, 8.98], [5.04, 5.94, 10.88], [7.75, 7.93, 11.89], [5.06, 9.92, 12.92], [7.29, 5.95, 14.74], [5.52, 7.93, 15.76], [7.29, 9.92, 16.79], [5.06, 5.95, 18.6], [7.75, 7.93, 19.63], [5.06, 9.92, 20.66], [7.29, 5.95, 22.47], [5.52, 7.93, 23.5], [7.27, 9.91, 24.5], [5.03, 5.96, 26.9], [7.89, 8.06, 27.52], [4.99, 10.27, 28.71], [5.65, 7.59, 46.75], [8.31, 5.61, 46.8], [3.91, 5.61, 46.31], [1.99, 3.62, 46.31], [3.82, 5.61, 43.67], [6.44, 7.59, 43.56], [1.9, 7.59, 43.55], [0.05, 5.6, 43.34], [1.96, 7.62, 40.76], [4.55, 5.57, 40.55], [0.08, 5.58, 40.55], [7.13, 3.53, 40.34], [0.07, 5.63, 37.69], [2.66, 7.56, 37.48], [7.13, 7.56, 37.48], [5.25, 5.52, 37.27], [7.16, 7.53, 34.72], [0.79, 5.55, 34.46], [5.29, 5.55, 34.48], [3.39, 3.56, 34.32], [5.28, 5.58, 31.78], [7.85, 7.5, 31.17], [3.36, 7.51, 31.61], [1.59, 5.55, 31.3], [5.65, 3.62, 46.75], [8.31, 1.64, 46.8], [3.91, 1.64, 46.31], [1.99, 11.56, 46.31], [3.82, 1.64, 43.67], [6.44, 3.62, 43.56], [1.9, 3.63, 43.55], [0.05, 1.64, 43.34], [1.96, 3.65, 40.76], [4.55, 1.61, 40.55], [0.08, 1.61, 40.55], [7.13, 11.47, 40.34], [0.07, 1.67, 37.69], [2.66, 3.59, 37.48], [7.13, 3.59, 37.48], [5.25, 1.55, 37.27], [7.16, 3.56, 34.71], [0.79, 1.57, 34.42], [5.29, 1.57, 34.47], [3.4, 11.5, 34.3], [5.25, 1.57, 31.72], [7.8, 3.54, 31.36], [3.36, 3.58, 31.61], [1.6, 1.58, 31.23], [5.65, 11.56, 46.75], [8.31, 9.57, 46.8], [3.91, 9.57, 46.31], [1.99, 7.59, 46.31], [3.82, 9.57, 43.67], [6.44, 11.56, 43.56], [1.9, 11.56, 43.55], [0.05, 9.57, 43.34], [1.96, 11.58, 40.76], [4.55, 9.54, 40.55], [0.08, 9.54, 40.55], [7.13, 7.5, 40.34], [0.07, 9.6, 37.69], [2.66, 11.52, 37.48], [7.13, 11.53, 37.48], [5.25, 9.48, 37.27], [7.15, 11.5, 34.71], [0.78, 9.52, 34.48], [5.29, 9.5, 34.49], [3.39, 7.53, 34.33], [5.28, 9.48, 31.79], [7.82, 11.56, 31.16], [3.36, 11.49, 31.6], [1.57, 9.5, 31.38]], "relaxed_positions_A": [[2.75, 11.79, 6.96], [1.07, 1.9, 7.87], [2.82, 3.88, 8.98], [0.57, 11.89, 10.88], [3.28, 1.98, 11.89], [0.59, 3.97, 12.92], [2.83, 0.0, 14.74], [1.05, 1.98, 15.76], [2.83, 3.97, 16.79], [0.59, 0.0, 18.6], [3.28, 1.98, 19.63], [0.59, 3.97, 20.66], [2.83, 0.0, 22.47], [1.05, 1.98, 23.5], [2.82, 3.97, 24.52], [0.63, -0.01, 26.21], [3.22, 1.85, 27.33], [0.63, 3.92, 28.38], [2.75, 5.84, 6.96], [1.07, 7.85, 7.87], [2.82, 9.83, 8.98], [0.57, 5.94, 10.88], [3.28, 7.93, 11.89], [0.59, 9.92, 12.92], [2.83, 5.95, 14.74], [1.05, 7.93, 15.76], [2.83, 9.92, 16.79], [0.59, 5.95, 18.6], [3.28, 7.93, 19.63], [0.59, 9.92, 20.66], [2.83, 5.95, 22.47], [1.05, 7.93, 23.5], [2.82, 9.9, 24.51], [0.67, 5.96, 26.44], [3.31, 7.97, 27.8], [0.64, 10.01, 28.36], [7.22, 11.79, 6.96], [5.54, 1.9, 7.87], [7.28, 3.88, 8.98], [5.04, 11.89, 10.88], [7.75, 1.98, 11.89], [5.06, 3.97, 12.92], [7.29, 0.0, 14.74], [5.52, 1.98, 15.76], [7.29, 3.97, 16.79], [5.06, 0.0, 18.6], [7.75, 1.98, 19.63], [5.06, 3.97, 20.66], [7.29, 0.0, 22.47], [5.52, 1.98, 23.5], [7.26, 3.98, 24.52], [5.03, -0.04, 26.32], [7.84, 1.92, 27.37], [4.92, 3.77, 28.54], [7.22, 5.84, 6.96], [5.54, 7.85, 7.87], [7.28, 9.83, 8.98], [5.04, 5.94, 10.88], [7.75, 7.93, 11.89], [5.06, 9.92, 12.92], [7.29, 5.95, 14.74], [5.52, 7.93, 15.76], [7.29, 9.92, 16.79], [5.06, 5.95, 18.6], [7.75, 7.93, 19.63], [5.06, 9.92, 20.66], [7.29, 5.95, 22.47], [5.52, 7.93, 23.5], [7.29, 9.91, 24.5], [5.01, 5.93, 26.76], [7.86, 7.95, 27.47], [4.95, 10.16, 28.58], [5.68, 7.6, 46.8], [8.34, 5.62, 46.84], [3.94, 5.61, 46.35], [2.02, 3.63, 46.36], [3.85, 5.62, 43.71], [6.47, 7.6, 43.61], [1.93, 7.6, 43.59], [0.08, 5.61, 43.38], [1.99, 7.63, 40.8], [4.58, 5.58, 40.59], [0.11, 5.59, 40.59], [7.16, 3.54, 40.39], [0.11, 5.64, 37.73], [2.69, 7.57, 37.52], [7.16, 7.57, 37.52], [5.28, 5.52, 37.32], [7.19, 7.54, 34.68], [0.77, 5.57, 34.47], [5.28, 5.56, 34.48], [3.32, 3.57, 34.3], [5.25, 5.58, 31.69], [7.77, 7.51, 31.17], [3.29, 7.52, 31.56], [1.45, 5.57, 31.23], [5.68, 3.63, 46.8], [8.34, 1.65, 46.84], [3.94, 1.65, 46.35], [2.02, 11.56, 46.36], [3.85, 1.65, 43.71], [6.47, 3.63, 43.61], [1.93, 3.63, 43.59], [0.08, 1.65, 43.38], [1.99, 3.66, 40.8], [4.58, 1.62, 40.59], [0.11, 1.62, 40.59], [7.16, 11.47, 40.39], [0.11, 1.68, 37.73], [2.69, 3.6, 37.52], [7.16, 3.6, 37.52], [5.28, 1.56, 37.32], [7.19, 3.57, 34.68], [0.77, 1.59, 34.43], [5.28, 1.59, 34.46], [3.33, 11.51, 34.27], [5.22, 1.59, 31.63], [7.74, 3.57, 31.36], [3.28, 3.59, 31.55], [1.45, 1.6, 31.13], [5.68, 11.56, 46.8], [8.34, 9.58, 46.84], [3.94, 9.58, 46.35], [2.02, 7.6, 46.36], [3.85, 9.58, 43.71], [6.47, 11.57, 43.61], [1.93, 11.57, 43.59], [0.08, 9.58, 43.38], [1.99, 11.59, 40.8], [4.58, 9.55, 40.59], [0.11, 9.55, 40.59], [7.16, 7.51, 40.39], [0.11, 9.61, 37.73], [2.69, 11.53, 37.52], [7.16, 11.54, 37.52], [5.28, 9.49, 37.32], [7.19, 11.51, 34.67], [0.76, 9.53, 34.49], [5.29, 9.53, 34.48], [3.32, 7.55, 34.31], [5.25, 9.5, 31.7], [7.75, 11.56, 31.11], [3.29, 11.52, 31.53], [1.43, 9.51, 31.31]], "largest_force_eV_per_A": 0.034}, "notes_on_the_results": {"warnings": ["In the slab of RbSmS₂, the elements' potentials have shifted from the bulk's by amounts that differ by 0.34 eV, and their mean places its edges."]}, "run_times": ["structure search with the learned potential PET-MAD and D3 (144 atoms): 210 s on 16 vCPUs (AMD EPYC).", "r²SCAN+rVV10 potentials and edges of a bulk crystal in our DFT code, 2 runs (3 to 4 atoms): 4 to 11 s each on 16 vCPUs (AMD EPYC).", "HSE06 band edges of a bulk crystal in our DFT code (3 atoms): 7 s on 16 vCPUs (AMD EPYC).", "HSE06 band edges of a bulk crystal in our DFT code (4 atoms): 29 s on 16 vCPUs (AMD EPYC).", "r²SCAN+rVV10 relaxation of a slab in our DFT code, 3 runs (72 to 144 atoms): 63 to 760 s each on 16 vCPUs (AMD EPYC).", "r²SCAN+rVV10 single point of a slab in our DFT code, 3 runs (72 to 144 atoms): 42 to 294 s each on 16 vCPUs (AMD EPYC, Intel Xeon)."]}